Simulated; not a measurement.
{"material": "Pm-3m LaAlO₃(110) on P-4m2 InGaSb₂(100) [zincblende (110)]", "family": "junctions of semiconductors and insulators", "design": {"substrate": "InGaSb2", "film": "LaAlO3 Pm-3m", "fit": 1}, "method": "One abrupt interface between two stoichiometric slabs in vacuum, at 0 K, with the film strained to the substrate. Indices are on the axes of each space group's standard setting. Each crystal was relaxed beforehand in r²SCAN+rVV10 in VASP. The learned potential PET-MAD ranked its faces and endings, and with D3 chose the arrangement, and but for magnetic metals and some other magnets set the film's thinning and inner displacements and each slab's far face, which DFT holds as they are. r²SCAN+rVV10 in our DFT code (PAW, 480 eV, dipole correction) relaxed up to 6 Å on each side of the interface, and the same atoms of each slab alone, for up to three pairs of endings. The values are those of the pair with the highest work of separation less the cost of its two cuts, which is the potential's less what the bare slabs gain in DFT. Band edges are those of the unstrained bulk crystals in HSE06, plus any spin–orbit shift from r²SCAN in VASP, lined up by the atoms' potentials in each slab's middle, and followed to the interface along any field there.", "check_against_measurements": {"summary": "The valence offsets were compared with published measurements on 103 pairs, whatever face was measured, and the conduction offsets on 40, many of them derived from measured gaps. They were 0.91 and 0.93 eV off (root mean square). Half of the valence offsets were within 0.38 eV, but 19 missed by over 1 eV, and the worst by 3.9 eV. Sorted afterwards, those with a face that is said to be made neutral by a partly filled plane, or with a warning of a field, did no better than predicting no change, and those with a gap of over 6 eV were about 1.2 eV off. The work and the dipole are unchecked. About a fifth of the library was added after this comparison: most of its magnets, ordered alloys and semimetals, every crystal of over 24 atoms, and those with Pr, Nd or a noble gas.", "properties": {"valence offset": {"bar": "missed, with a mean error in a change of 0.92 eV, against a bar of 0.35 and 1.76 for predicting no change", "least_change_taken_as_resolved": "0.95 eV"}, "conduction offset": {"bar": "missed, with a mean error in a change of 0.70 eV, against a bar of 0.35 and 1.42 for predicting no change", "least_change_taken_as_resolved": "0.95 eV"}}}, "warnings": ["Under this face, InGaSb₂'s ordered cell has planes with unlike shares of In and Ga, where a random alloy's are alike. So its bare levels and the values belong to this ordering and ending, and needn't be the alloy's.", "InGaSb₂ is a small ordered cell, which stands for a crystal whose mixed atoms are usually disordered. Its gap and band edges may differ from a random one's by a few tenths of an eV.", "Nothing tests how far the two crystals would react in time, or whether this interface could be grown. Other faces, endings or oxygen contents can give very different values."], "caution": "Some of these results are doubtful; see the notes after them.", "substrate": {"formula": "InGaSb2", "space_group": "P-4m2", "lattice_lengths_A": [4.445, 4.445, 6.388], "face": "(100)", "cells_in_the_ending": 1, "outer_planes_before_relaxing": "GaSb, InSb at 2.2 Å", "on_the_relaxed_bare_face": "each element's outermost atom lies at a depth of 0.0 Å for Sb, 0.9 Å for Ga and 2.4 Å for In", "hse06_gap_eV": 0.11, "r2scan_rvv10_gap_without_spin_orbit_coupling_eV": 0.06, "spin_orbit_coupling_included": true, "bare_ionisation_energy_eV": 4.59, "bare_electron_affinity_eV": 4.48}, "film": {"formula": "LaAlO3", "space_group": "Pm-3m", "lattice_lengths_A": [3.775, 3.775, 3.775], "face": "(110)", "cells_in_the_ending": 1, "outer_planes_before_relaxing": "O, LaAlO at 1.3 Å, O₂ at 2.7 Å (the cut goes through a plane of O₂, and leaves it partly filled, with O)", "on_the_relaxed_bare_face": "each element's outermost atom lies at a depth of 0.0 Å for O, 1.0 Å for La and 1.1 Å for Al", "note": "The lattice lengths are the unstrained crystal's, and the bare levels the strained film's.", "hse06_gap_eV": 4.87, "r2scan_rvv10_gap_without_spin_orbit_coupling_eV": 4.0, "spin_orbit_coupling_included": true, "bare_ionisation_energy_eV": 7.64, "bare_electron_affinity_eV": 2.77}, "fit": "3 cells of LaAlO₃(110) on 2 of InGaSb₂(100), with [1-11] along [001], in 56.8 Å² and 145 atoms; the film is strained by −2.3% and −3.9% in the plane and +1.8% along its normal", "values": {"valence_offset_eV": -3.33, "conduction_offset_eV": 1.43, "work_of_separation_J_per_m2": 0.64, "shortest_distance_across_A": 1.9, "interface_dipole_eV": -0.27, "alignment": "straddling (type I), with the lower conduction edge in InGaSb₂ and the higher valence edge in InGaSb₂"}, "standard_errors": {}, "definitions": {"valence_offset_eV": "The film's valence edge less the substrate's.", "conduction_offset_eV": "The film's conduction edge less the substrate's.", "work_of_separation_J_per_m2": "The energy to part the interface into two relaxed slabs, with the film still strained.", "shortest_distance_across_A": "The shortest distance between an atom of the substrate and one of the film.", "interface_dipole_eV": "How far joining raises the film's levels against the substrate's, from where a common vacuum level puts them."}, "search": ["the learned potential PET-MAD, with D3's dispersion, relaxed 32 placings of 2 pairs of endings, and has a work of separation of 0.69 J/m² for this one", "InGaSb₂ ends, before relaxing and in one cell of its face, in GaSb, InSb at 2.2 Å", "LaAlO₃ ends, before relaxing and in one cell of its face, in O, LaAlO at 1.3 Å, O₂ at 2.7 Å (the cut goes through a plane of O₂, and leaves it partly filled, with O)", "InGaSb₂'s indices are on its ordered cell's axes, and its (100) is the (110) face of its parent zincblende"], "other_endings": ["in the same DFT with InGaSb₂ ending in InSb, GaSb at 2.2 Å, which ranks 0.09 J/m² behind: valence offset −3.38 eV, conduction offset +1.38 eV, dipole −0.18 eV and work of separation 0.55 J/m², with a bare ionisation energy of 4.44 eV for InGaSb₂ and O–Sb nearest across (its joined cell's furthest atom, of Sb, moved 0.48 Å)"], "bonding": "shortest distance across 1.90 Å (O–Ga, the film's atom first); contacts within 1.17 times their covalent radii and 0.7 Å of both atoms' shortest: O–Ga 1.8 per nm² at 1.90 Å, O–Sb 1.8 per nm² at 2.08 Å, Al–Sb 1.8 per nm² at 2.95 Å, La–Ga 1.8 per nm² at 3.19 Å, La–Sb 1.8 per nm² at 3.35 Å", "structure": {"cell_A": [[0.0, 6.388, 0.0], [-8.889, 0.0, 0.0], [0.0, 0.0, 53.76]], "symbols": "In Sb Ga Sb In Sb Ga Sb In Sb Ga Sb In Sb Ga Sb In Sb Ga Sb In Sb Ga Sb In Sb Ga Sb In Sb Ga Sb In Sb Ga Sb In Sb Ga Sb O La Al O O O La Al O O O La Al O O O La Al O O O La Al O O O La Al O O O La Al O O O La Al O O O La Al O O O La Al O O O La Al O O O La Al O O O La Al O O O La Al O O O La Al O O O La Al O O O La Al O O O La Al O O O La Al O O O La Al O O O La Al O O", "substrate_atoms": 40, "positions_from_the_learned_potential_A": [[-4.45, 5.94, 7.47], [-2.23, 4.46, 6.72], [-2.22, 3.25, 9.1], [-4.44, 1.75, 9.16], [-4.44, 0.0, 11.38], [-2.22, 4.68, 11.38], [-2.22, 3.19, 13.6], [-4.44, 1.71, 13.6], [-4.44, 0.0, 15.83], [-2.22, 4.68, 15.83], [-2.22, 3.19, 18.05], [-4.44, 1.71, 18.05], [-4.44, 0.0, 20.27], [-2.22, 4.68, 20.27], [-2.21, 3.18, 22.47], [-4.44, 1.7, 22.53], [-4.5, 6.24, 24.67], [-2.17, 4.74, 24.62], [-2.08, 3.11, 26.67], [-4.52, 1.89, 26.59], [-0.01, 5.94, 7.47], [-6.67, 4.46, 6.72], [-6.66, 3.25, 9.1], [-8.89, 1.75, 9.16], [0.0, 0.0, 11.38], [-6.67, 4.68, 11.38], [-6.67, 3.19, 13.6], [0.0, 1.71, 13.6], [0.0, 0.0, 15.83], [-6.67, 4.68, 15.83], [-6.67, 3.19, 18.05], [0.0, 1.71, 18.05], [0.0, 0.0, 20.27], [-6.67, 4.68, 20.27], [-6.67, 3.19, 22.48], [-8.88, 1.71, 22.49], [-8.83, 0.05, 24.73], [-6.73, 4.61, 24.73], [-6.71, 3.36, 27.08], [-0.01, 1.59, 27.02], [-4.75, 1.29, 47.04], [-2.74, 1.6, 46.02], [-5.6, 2.5, 45.94], [-4.31, 3.84, 46.19], [-6.43, 3.7, 44.7], [-4.99, 1.62, 44.49], [-4.22, 3.7, 43.22], [-4.2, 0.49, 43.27], [-2.72, 1.55, 43.26], [-4.93, 1.53, 41.86], [-6.41, 3.67, 41.92], [-5.69, 5.81, 40.54], [-5.69, 2.62, 40.54], [-4.2, 3.69, 40.54], [-6.43, 3.69, 39.18], [-4.95, 1.56, 39.18], [-4.2, 3.69, 37.83], [-7.17, 4.75, 37.83], [-5.69, 5.81, 37.83], [-4.95, 1.56, 36.47], [-6.43, 3.69, 36.47], [-5.69, 5.81, 35.11], [-5.69, 2.62, 35.11], [-4.2, 3.69, 35.11], [-6.4, 3.68, 33.72], [-4.93, 1.55, 33.76], [-4.23, 3.7, 32.44], [-7.18, 4.75, 32.4], [-5.7, 5.83, 32.36], [-4.9, 1.65, 31.1], [-6.46, 3.73, 30.94], [-5.77, 5.79, 29.64], [-5.64, 2.57, 29.68], [-4.27, 3.79, 29.59], [-4.71, 1.28, 28.54], [-7.72, 5.55, 47.04], [-5.7, 5.86, 46.02], [-8.57, 0.38, 45.94], [-7.28, 1.71, 46.19], [-0.5, 1.57, 44.7], [-7.95, 5.88, 44.49], [-7.18, 1.57, 43.22], [-7.16, 4.74, 43.27], [-5.68, 5.81, 43.26], [-7.89, 5.79, 41.86], [-0.49, 1.54, 41.92], [-8.65, 3.69, 40.54], [-8.65, 0.49, 40.54], [-7.17, 1.56, 40.54], [-0.5, 1.56, 39.18], [-7.91, 5.81, 39.18], [-7.17, 1.56, 37.83], [-1.24, 2.62, 37.83], [-8.65, 3.69, 37.83], [-7.91, 5.81, 36.47], [-0.5, 1.56, 36.47], [-8.65, 3.69, 35.11], [-8.65, 0.49, 35.11], [-7.17, 1.56, 35.11], [-0.49, 1.53, 33.73], [-7.89, 5.79, 33.79], [-7.17, 1.56, 32.38], [-1.23, 2.62, 32.41], [-8.64, 3.67, 32.42], [-8.0, 5.85, 31.17], [-0.51, 1.6, 30.95], [-8.63, 3.71, 29.59], [-8.61, 0.4, 29.69], [-7.14, 1.54, 29.75], [-7.79, 5.57, 28.63], [-1.79, 3.42, 47.04], [-8.66, 3.73, 46.02], [-2.64, 4.63, 45.94], [-1.35, 5.97, 46.19], [-3.47, 5.83, 44.7], [-2.03, 3.75, 44.49], [-1.25, 5.82, 43.22], [-1.24, 2.62, 43.27], [-8.64, 3.68, 43.26], [-1.96, 3.66, 41.86], [-3.45, 5.8, 41.92], [-2.72, 1.56, 40.54], [-2.72, 4.75, 40.54], [-1.24, 5.81, 40.54], [-3.46, 5.81, 39.18], [-1.98, 3.69, 39.18], [-1.24, 5.81, 37.83], [-4.2, 0.49, 37.83], [-2.72, 1.56, 37.83], [-1.98, 3.69, 36.47], [-3.46, 5.81, 36.47], [-2.72, 1.56, 35.11], [-2.72, 4.75, 35.11], [-1.24, 5.81, 35.11], [-3.47, 5.8, 33.73], [-1.98, 3.67, 33.77], [-1.24, 5.82, 32.44], [-4.21, 0.49, 32.39], [-2.7, 1.53, 32.39], [-2.01, 3.69, 31.1], [-3.51, 5.84, 30.96], [-2.67, 1.6, 29.76], [-2.69, 4.69, 29.78], [-1.36, 5.93, 29.66], [-1.96, 3.69, 28.46]], "relaxed_positions_A": [[-4.45, 5.94, 7.47], [-2.23, 4.46, 6.72], [-2.22, 3.25, 9.1], [-4.44, 1.75, 9.16], [-4.44, 0.0, 11.38], [-2.22, 4.68, 11.38], [-2.22, 3.19, 13.6], [-4.44, 1.71, 13.6], [-4.44, 0.0, 15.83], [-2.22, 4.68, 15.83], [-2.22, 3.19, 18.05], [-4.44, 1.71, 18.05], [-4.44, 0.0, 20.27], [-2.22, 4.68, 20.27], [-2.21, 3.16, 22.46], [-4.45, 1.69, 22.53], [-4.48, 6.21, 24.67], [-2.15, 4.73, 24.6], [-2.07, 3.11, 26.66], [-4.51, 1.9, 26.54], [-0.01, 5.94, 7.47], [-6.67, 4.46, 6.72], [-6.66, 3.25, 9.1], [-8.89, 1.75, 9.16], [0.0, 0.0, 11.38], [-6.67, 4.68, 11.38], [-6.67, 3.19, 13.6], [0.0, 1.71, 13.6], [0.0, 0.0, 15.83], [-6.67, 4.68, 15.83], [-6.67, 3.19, 18.05], [0.0, 1.71, 18.05], [0.0, 0.0, 20.27], [-6.67, 4.68, 20.27], [-6.67, 3.19, 22.49], [-8.88, 1.71, 22.49], [-8.83, 0.04, 24.73], [-6.73, 4.62, 24.73], [-6.69, 3.35, 27.09], [0.01, 1.62, 26.99], [-4.76, 1.31, 47.05], [-2.74, 1.61, 46.04], [-5.61, 2.52, 45.96], [-4.32, 3.85, 46.21], [-6.44, 3.71, 44.72], [-5.0, 1.63, 44.51], [-4.22, 3.71, 43.24], [-4.21, 0.5, 43.28], [-2.72, 1.56, 43.27], [-4.93, 1.55, 41.88], [-6.42, 3.68, 41.94], [-5.69, 5.83, 40.56], [-5.69, 2.64, 40.56], [-4.21, 3.7, 40.56], [-6.43, 3.7, 39.2], [-4.95, 1.57, 39.2], [-4.21, 3.7, 37.84], [-7.17, 4.76, 37.84], [-5.69, 5.83, 37.84], [-4.95, 1.57, 36.48], [-6.43, 3.7, 36.48], [-5.69, 5.83, 35.13], [-5.69, 2.64, 35.13], [-4.21, 3.7, 35.13], [-6.4, 3.7, 33.74], [-4.93, 1.56, 33.78], [-4.23, 3.71, 32.43], [-7.19, 4.77, 32.4], [-5.7, 5.85, 32.36], [-4.9, 1.66, 31.09], [-6.46, 3.74, 30.96], [-5.77, 5.79, 29.63], [-5.64, 2.58, 29.68], [-4.26, 3.8, 29.61], [-4.72, 1.29, 28.52], [-7.72, 5.57, 47.05], [-5.71, 5.87, 46.04], [-8.57, 0.39, 45.96], [-7.28, 1.72, 46.21], [-0.51, 1.58, 44.72], [-7.96, 5.89, 44.51], [-7.18, 1.58, 43.24], [-7.17, 4.76, 43.28], [-5.69, 5.82, 43.27], [-7.9, 5.8, 41.88], [-0.49, 1.55, 41.94], [-8.66, 3.7, 40.56], [-8.66, 0.51, 40.56], [-7.17, 1.57, 40.56], [-0.51, 1.57, 39.2], [-7.92, 5.83, 39.2], [-7.17, 1.57, 37.84], [-1.25, 2.64, 37.84], [-8.66, 3.7, 37.84], [-7.92, 5.83, 36.48], [-0.51, 1.57, 36.48], [-8.66, 3.7, 35.13], [-8.66, 0.51, 35.13], [-7.17, 1.57, 35.13], [-0.5, 1.54, 33.74], [-7.9, 5.8, 33.81], [-7.18, 1.58, 32.37], [-1.23, 2.63, 32.42], [-8.65, 3.68, 32.44], [-8.02, 5.85, 31.16], [-0.51, 1.61, 30.96], [-8.63, 3.72, 29.59], [-8.61, 0.42, 29.68], [-7.15, 1.56, 29.77], [-7.78, 5.59, 28.62], [-1.8, 3.44, 47.05], [-8.67, 3.74, 46.04], [-2.65, 4.65, 45.96], [-1.36, 5.98, 46.21], [-3.47, 5.84, 44.72], [-2.03, 3.76, 44.51], [-1.26, 5.84, 43.24], [-1.24, 2.63, 43.28], [-8.65, 3.69, 43.27], [-1.97, 3.68, 41.88], [-3.46, 5.81, 41.94], [-2.73, 1.57, 40.56], [-2.73, 4.76, 40.56], [-1.25, 5.83, 40.56], [-3.47, 5.83, 39.2], [-1.99, 3.7, 39.2], [-1.25, 5.83, 37.84], [-4.21, 0.51, 37.84], [-2.73, 1.57, 37.84], [-1.99, 3.7, 36.48], [-3.47, 5.83, 36.48], [-2.73, 1.57, 35.13], [-2.73, 4.76, 35.13], [-1.25, 5.83, 35.13], [-3.48, 5.81, 33.74], [-1.99, 3.68, 33.79], [-1.24, 5.83, 32.43], [-4.21, 0.51, 32.39], [-2.7, 1.55, 32.4], [-2.01, 3.71, 31.11], [-3.5, 5.85, 30.96], [-2.67, 1.6, 29.75], [-2.68, 4.69, 29.78], [-1.37, 5.94, 29.65], [-1.96, 3.68, 28.46]], "largest_force_eV_per_A": 0.009}, "notes_on_the_results": {"warnings": ["r²SCAN inverts InGaSb₂'s bands, at least with spin–orbit coupling, so its shifts are those of its p and s levels at Γ, which were told apart once beforehand. Its edges are less sure for that.", "In the slab of LaAlO₃, the elements' potentials have shifted from the bulk's by amounts that differ by 0.36 eV, and their mean places its edges.", "LaAlO₃'s bare levels, and so the dipole, are those of its partly filled plane, and may be far from a real surface's. So may the line-up, where the crystals hardly bond."]}, "run_times": ["structure search with the learned potential PET-MAD and D3 (145 atoms): 299 s on 16 vCPUs (AMD EPYC).", "r²SCAN+rVV10 potentials and edges of a bulk crystal in our DFT code, 2 runs (4 to 5 atoms): 4 s each on 16 vCPUs (AMD EPYC).", "HSE06 band edges of a bulk crystal in our DFT code, 2 runs (4 to 5 atoms): 5 to 6 s each on 16 vCPUs (AMD EPYC).", "r²SCAN+rVV10 relaxation of a slab in our DFT code, 5 runs (40 to 145 atoms): 67 to 711 s each on 16 vCPUs (AMD EPYC).", "r²SCAN+rVV10 single point of a slab in our DFT code, 5 runs (40 to 145 atoms): 37 to 313 s each on 16 vCPUs (AMD EPYC)."]}